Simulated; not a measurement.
{"reaction": "MoO2Br2 + SiH(CH3)3 → MoH(O)2Br + SiBr(CH3)3", "what": "Exchange of ligands in the gas: Br on Mo changes places with H on the Si of SiH(CH3)3.", "about": "One reaction of two uncharged molecules in the gas. The first is a precursor for atomic layer or chemical vapour deposition, a fragment of one or the product of its earlier exchanges, and the other a co-reactant, etchant, by-product or radical that it may meet. Such reactions run where doses overlap, and are only analogues of those on a surface. The reaction was listed by rule, so the same pair may react faster in another way, and its molecules may never have been made. Each is taken as a monomer, though some, such as BH3 and many of Al's, dimerise. Formulas show which atoms are joined, and no multiple bonds.", "method": {"program": "PySCF 2.15.1, in Gaussian basis sets with density fitting. Elements beyond Kr have scalar-relativistic core potentials, and lighter ones no relativity.", "search": "The learned potential OrbMol-v2 searched each molecule's shapes, conformers and spins. It sought the path from random guesses with the bonds half made, and by drawing the free molecules together, and followed each saddle down on both sides. Isomers of one complex are taken to interconvert freely.", "structures": "The lowest few forms of each molecule and the lowest path's saddles were relaxed in ωB97X-D3(BJ), in def2-TZVP with def2-SVP on C and H. So were that path's intermediates, and the reactants' complex and the deepest one where the potential binds them by over 34 kJ/mol, in one whole spin. That functional also gave the harmonic vibrations (by finite differences), the dipoles, the Mayer bond orders and the Hirshfeld charges, whose free atoms are spherical, spin-restricted Hartree–Fock ones.", "energies": "Single points on those structures in def2-TZVPD, with no counterpoise correction. ωB97M-V is the main method, and each molecule has the spin that is lowest in it. Open shells are unrestricted, and so is a singlet saddle, pair's complex or molecule with a partly filled d shell, where ωB97X-D3(BJ) finds that lower. Those states were tested for stability only in that functional, from which the others start. The d⁰ molecules of Cr, Ru and Os were tested too, unless a doubt says otherwise, but are taken as open shells only where all four functionals prefer that by 8 kJ/mol or more, since exact exchange favours it. Other singlet molecules are restricted and untested. r²SCAN has no exact exchange, and usually puts barriers too low. Spin–orbit coupling is left out, but for the levels of free O, OH and halogen atoms, which are from separate first-order PBE0 runs in our DFT code.", "CCSD(T)": "On restricted Hartree–Fock orbitals with a frozen core, in def2-TZVPP, plus MP2's change on going to def2-QZVPP. It isn't extrapolated to a complete basis. Transition metals' outer s and p shells, and the d shells of Ga to Br and In to I, are correlated in these valence bases with no counterpoise correction, which overbinds their saddles and complexes (by up to 26 kJ/mol, or 39%, in a few tests in MP2).", "thermal_terms": "Ideal gases at 1 bar, of rigid rotors with unscaled harmonic vibrations, each in one conformer. The entropy of modes under about 100 cm⁻¹ is damped by Grimme's formula. All the methods share these terms.", "rates": "Transition-state theory from the free reactants over each saddle, with Eckart's tunnelling. That is in series with their meeting, as hard spheres 5 Å across, and with the products' parting, by detailed balance with such a meeting (or for a single product, with its falling apart at kT/h). They're forward rates, in the limit of high pressure, with any complex in a steady state. An error of 10 kJ/mol changes one eightfold at 300 °C. The shared entropies' error can be tenfold too, and isn't in the spread."}, "known_errors": ["Against measurements on small molecules, ωB97M-V missed three of our five marks. Its reaction enthalpies are off by 7 kJ/mol on average (8%) in 27 cases with no transition metal, which passed, and by 20 (24%) in 14 with one, which missed. Its 16 rates of abstraction are off threefold on average, which passed. Its 12 other rates are off twentyfold, and their changes between like cases by 106%, which missed. The worst are its only two of transition metals: Ti(NMe2)4 with NH3 is ten million times too slow, for no known reason, and Fe(CO)4 with H2, which changes spin, 20,000 times too fast. Its 20 activation energies are off by 7 kJ/mol (42%), which missed. In that order CCSD(T), which lacks that Ti case, is off by 6%, 16%, elevenfold, eightfold and 21%. Four more cases have no calculated rate. Nearly all the rates are of silanes and germanes, and none is of Mo, W, Ru, Rh or Ir, nor of an exchange between centres, a silylation, an addition to an oxo or a transfer of O.", "In 47 random cases with a rate, most of them small, a separate search from other random starts gave one over ten times higher in 1 (2%), by 300,000 times, and over ten times lower in 2.", "DFT refines only the potential's lowest saddle for a stage, unless that fails. "], "molecules": {"MoO2Br2": {"spin": "singlet", "reacting_bonds": ["Mo–Br 2.38 Å, order 1.03"], "charges_e": ["Mo +0.83"], "dipole_D": 1.25, "symmetry_number": 2}, "SiH(CH3)3": {"spin": "singlet", "reacting_bonds": ["Si–H 1.49 Å, order 0.94"], "charges_e": ["Si +0.36"], "dipole_D": 0.64, "symmetry_number": 3}, "MoH(O)2Br": {"spin": "singlet", "reacting_bonds": ["Mo–H 1.70 Å, order 0.93"], "charges_e": ["Mo +0.83"], "dipole_D": 1.61, "symmetry_number": 1}, "SiBr(CH3)3": {"spin": "singlet", "reacting_bonds": ["Si–Br 2.24 Å, order 1.06"], "charges_e": ["Si +0.37"], "dipole_D": 2.55, "symmetry_number": 3}}, "reaction_enthalpy_at_298_K_kJ_mol": {"ωB97M-V": 13.4, "PW6B95-D3(BJ)": 27.3, "PBE0-D3(BJ)": 24.9, "r²SCAN-D4": 33.0, "CCSD(T)": 26.7, "range": "19.6 kJ/mol, 78% of their mean size", "signs": "agree"}, "of_which_zero_point_kJ_mol": -1.9, "reaction_entropy_at_298_K_J_mol_K": 9.0, "ωB97M-V_reaction_free_energy_at_1_bar_kJ_mol": {"100 °C": 9.9, "200 °C": 8.6, "300 °C": 7.3, "400 °C": 6.0}, "paths": [{"whole_spin": "singlet", "tries": 128, "path": "The lowest found. A lower one may exist.", "stages": [{"saddle_between": "the reactants' complex and the products' complex, by descents on the potential, whose saddle is like this one", "imaginary_mode_cm-1": "161i", "enthalpy_over_the_free_reactants_at_298_K_kJ_mol": {"ωB97M-V": 76.5, "PW6B95-D3(BJ)": 74.1, "PBE0-D3(BJ)": 69.1, "r²SCAN-D4": 79.2, "range": "10.1 kJ/mol, 14% of their mean size", "signs": "agree"}, "of_which_zero_point_kJ_mol": 3.1, "entropy_at_298_K_J_mol_K": -172.2, "parting": ["Mo–Br 2.59 Å, order 0.69", "Si–H 1.74 Å, order 0.33"], "forming": ["Mo–H 1.76 Å, order 0.54", "Si–Br 2.66 Å, order 0.46"], "other_bonds_between_the_two": ["Mo–Si 3.25 Å, order 0.16"], "charge_on_the_first_reactants_atoms_e": -0.16, "structure_Å": "Mo 0.00 0.00 0.00; Br -1.89 1.52 -0.28; Br -1.04 -1.22 -2.03; O 1.37 0.93 -0.22; O -0.09 -0.50 1.59; C 0.88 -3.95 -0.98; H 1.54 -4.74 -1.38; H -0.16 -4.23 -1.20; H 1.01 -3.91 0.11; Si 1.35 -2.35 -1.79; H 0.88 -1.47 -0.36; C 3.06 -1.73 -1.37; H 3.27 -1.80 -0.29; H 3.81 -2.31 -1.93; H 3.16 -0.67 -1.66; C 1.32 -2.46 -3.65; H 2.20 -3.04 -3.97; H 1.38 -1.47 -4.11; H 0.41 -2.96 -4.02"}], "lowest_complexes_found": [{"what": "the products' complex", "enthalpy_over_the_free_reactants_at_298_K_kJ_mol": {"ωB97M-V": -9.3, "PW6B95-D3(BJ)": -0.6, "PBE0-D3(BJ)": -1.7, "r²SCAN-D4": 11.8, "range": "21.1 kJ/mol, of values near zero", "signs": "differ"}, "entropy_at_298_K_J_mol_K": -155.6, "parting": ["Mo–Br 2.95 Å, order 0.32", "Si–H 4.52 Å, order 0.00"], "forming": ["Mo–H 1.70 Å, order 0.93", "Si–Br 2.29 Å, order 0.88"], "charge_on_the_first_reactants_atoms_e": -0.12}]}], "rates": {"°C": [100, 200, 300, 400], "log10_rate_constant_cm3_per_molecule_and_s": {"ωB97M-V": [-26.2, -23.9, -22.3, -21.2], "PW6B95-D3(BJ)": [-25.9, -23.6, -22.1, -21.0], "PBE0-D3(BJ)": [-25.2, -23.1, -21.6, -20.6], "r²SCAN-D4": [-26.6, -24.2, -22.6, -21.4], "range": [1.4, 1.1, 1.0, 0.8]}, "ωB97M-V_log10_chance_per_collision": [-16.7, -14.4, -12.9, -11.8], "ωB97M-V_limited_at_300_°C_by": "a saddle", "ωB97M-V_tunnelling_factor_at_the_highest_saddle": [1.0, 1.0, 1.0, 1.0]}, "run_times": ["search over shapes, conformers and spins, with the learned potential OrbMol-v2, 4 runs (5 to 14 atoms): 15 to 24 s each on 4 vCPUs (AMD EPYC, Intel Xeon).", "ωB97X-D3(BJ) relaxations and vibrations, and single points in four functionals, in PySCF, 3 runs (5 to 14 atoms): 125 to 280 s each on 8 vCPUs (AMD EPYC).", "ωB97X-D3(BJ) relaxations and vibrations, and single points in four functionals, in PySCF (14 atoms): 213 s on 4 vCPUs (AMD EPYC).", "search for a reaction's path, with the learned potential OrbMol-v2, 2 runs (19 atoms): 539 to 579 s each on 16 vCPUs (AMD EPYC).", "ωB97X-D3(BJ) saddle search and vibrations, and single points in four functionals, in PySCF (19 atoms): 1,192 s on 16 vCPUs (AMD EPYC).", "ωB97X-D3(BJ) relaxation of a complex, its vibrations, and single points in four functionals, in PySCF (19 atoms): 3,961 s on 16 vCPUs (AMD EPYC).", "CCSD(T) in a triple-zeta basis, and MP2 in that and a quadruple-zeta one, in PySCF, 3 runs (5 to 14 atoms): 313 to 796 s each on 8 vCPUs (AMD EPYC, Intel Xeon).", "CCSD(T) in a triple-zeta basis, and MP2 in that and a quadruple-zeta one, in PySCF (14 atoms): 935 s on 16 vCPUs (AMD EPYC)."]}